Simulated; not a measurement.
{"formula": "HfNi4Al3", "space_group": "R-3m", "property": "orbital make-up of the electronic states", "method": {"name": "r²SCAN, with Löwdin's projections of the states", "program": "our DFT code", "known_error": "In our tests on 61 crystals, our DFT code and VASP agreed within 0.05 eV on a centre and 1 point on a share nine times in ten, but another choice of orbitals often changes a share by 10 to 60% of itself, and typically moves a centre by 0.1 eV, or by 0.3 for an early metal's d and 0.7 for a metal's p."}, "notes": ["Our DFT code projects the states on free atoms' orbitals, made orthogonal by Löwdin's method, and our own script averages over energy, so counts and shares are approximate.", "A shell's centre is the mean energy of the middle 80% of its filled states, over all its element's atoms, and its marks are the means around their 10% and 90% points. Its count includes its share of the bonds, so a formally empty shell has one too.", "Energies are from the Fermi level, and states are counted down to −12 eV, or −17 for Hf 5d and Al 3p. A shell may have gaps between its marks, so its centre is a mean and needn't be a level. Weight in a distant band can pull a mark far out, and the centre too.", "Densities of states are of both spins, and are converged to about 5%, except beside narrow peaks and in dips. Those at the Fermi level are averaged over about 0.1 eV, so beside a steep edge they take in its tail.", "The rest of the states lies in shells that aren't named, such as most elements' outer s, or in no orbital, as between the atoms. Most metals' empty p shells aren't projected on, so their neighbours' counts and shares take in part of that weight.", "These states are calculated without spin–orbit coupling, which would split Hf 5d."], "caution": "The crystal's structure or ground state is in some doubt; see the notes after the results.", "structure": {"cell": {"a": 4.15, "c": 20.65}, "sites": [["Hf", "3a", 0, 0, 0], ["Ni", "6c", 0, 0, 0.1268], ["Ni", "6c", 0, 0, 0.3811], ["Al", "3b", 0, 0, 0.5], ["Al", "6c", 0, 0, 0.2471]], "relaxed_in": "r²SCAN", "starting_structure": "a guess, made by putting other elements into a known structure and scaling its cell"}, "values": {"filled_shells": {"Hf 5d": {"electrons_per_atom": 3.2, "centre_eV": -3.23, "lower_mark_eV": -6.0, "upper_mark_eV": -0.6}, "Ni 3d": {"electrons_per_atom": 8.9, "centre_eV": -2.41, "lower_mark_eV": -3.8, "upper_mark_eV": -1.1}, "Al 3p": {"electrons_per_atom": 2.4, "centre_eV": -4.15, "lower_mark_eV": -7.8, "upper_mark_eV": -1.1}}, "states_at_the_fermi_level_per_eV_per_atom": 0.53, "mean_states_per_eV_per_atom_in_ranges_from_the_fermi_level": {"−1.5 to 0 eV": 0.54, "−0.3 to 0 eV": 0.5, "0 to 0.3 eV": 0.49, "0 to 1.5 eV": 0.38}, "shares_at_the_fermi_level_percent": {"Ni 3d": 48, "Hf 5d": 20, "Al 3p": 19, "the rest": 13}, "states_at_the_fermi_level_per_eV_per_atom_of_its_element": {"Hf 5d": 0.84, "Ni 3d": 0.51, "Al 3p": 0.27}}, "ground_state": {"method": "r²SCAN", "program": "our DFT code", "energy_above_hull_meV_per_atom": 57, "magnetic_order": "none"}, "notes_on_the_results": {"notes": ["Within 1.5 eV of the Fermi level the density of states, per eV and atom and averaged over about 0.1 eV, is highest (0.96) at −0.75 eV. It stays above half of that from −0.93 to +0.18 eV. Within 1.5 eV of the Fermi level it is lowest (0.22) at −1.15 eV.", "The remaining notes are on the crystal's structure and ground state.", "The crystal's relaxation moved far from the starting structure."]}, "run_times": {"this_property": ["Our DFT code, r²SCAN single point with density of states (8 atoms, 10×10×10 k-mesh, 19×19×19 k-mesh for the density of states): 42 s on 16 vCPUs (Intel Xeon)."]}}